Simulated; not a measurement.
{"material": "Im-3m Nb(110) on I4/mmm SrO₂(001)", "family": "metals on semiconductors and insulators", "design": {"substrate": "SrO2", "film": "Nb", "fit": 1}, "method": "One abrupt interface between two stoichiometric slabs in vacuum, at 0 K, with the film strained to the substrate. Indices are on the axes of each space group's standard setting. Each crystal was relaxed beforehand in r²SCAN+rVV10 in VASP. The learned potential PET-MAD ranked its faces and endings, and with D3 chose the arrangement, and but for magnetic metals and some other magnets set the film's thinning and inner displacements and each slab's far face, which DFT holds as they are. r²SCAN+rVV10 in our DFT code (PAW, 480 eV, dipole correction) relaxed up to 6 Å on each side of the interface, and the same atoms of each slab alone, for up to three pairs of endings. The values are those of the pair with the highest work of separation less the cost of its two cuts, which is the potential's less what the bare slabs gain in DFT. Band edges are those of the unstrained bulk crystals in HSE06, plus any spin–orbit shift from r²SCAN in VASP, lined up by the atoms' potentials in each slab's middle, and followed to the interface along any field there.", "check_against_measurements": {"summary": "The barriers were compared with published measurements on 249 pairs, whatever face was measured and with a pair's two barriers related by its measured gap, and were 0.45 eV off for electrons and 0.53 for holes (root mean square), with the largest misses on wide gaps. Their differences between two substrates under one metal beat predicting none, though for electrons only narrowly without the gaps of over 5 eV, but those between two metals on one substrate didn't: they were 0.44 eV off against 0.38, though 70% of those measured at 0.2 eV or more had the right sign. The works were compared with those of 62 pairs, mostly from liquid drops on ceramics or glass and then raised by 28% (the median by which the solid metals' calculated surface energies exceed their liquids' measured surface tensions), and were 0.76 J/m² too high on average, most of all on nitrides, SiC and diamond, and their differences were worse than predicting none (1.04 against 0.54 J/m²). The dipole is unchecked. Where two metals' barriers were calculated to differ by 0.65 eV or more, the measured difference was typically a third of that, so a ranking of metals is the calculation's, and may not hold in real contacts. The 25 electron barriers that were calculated at 0.6 eV or less, with 1.5 eV or more for holes, were 0.5 eV too low on average. About a fifth of the library was added after this comparison: most of its magnets, ordered alloys and semimetals, every crystal of over 24 atoms, and those with Pr, Nd or a noble gas. Eleven electron barriers with those metals, seven of them Cr's, were then 0.77 eV off, or 0.43 without Cr on BN, which was 2.2 eV too low. Three more were stopped unfinished.", "properties": {"electron barrier": {"bar": "missed, with an error in a change of substrate of 0.63 eV, against a bar of 0.40 and 1.31 for predicting no change", "least_change_taken_as_resolved": "0.65 eV"}, "hole barrier": {"bar": "missed, with an error in a change of substrate of 0.80 eV, against a bar of 0.40 and 1.71 for predicting no change", "least_change_taken_as_resolved": "0.8 eV"}}, "failed": {"a barrier's change between two metals on one substrate": "an error of 0.44 eV, against a bar of 0.40 and 0.38 for predicting no change", "work of separation": "an error in a change of 1.04 J/m², against a bar of 0.45 and 0.54 for predicting no change"}}, "known_limit": "Against measurements of liquid metals on crystals with a gap, this method's works of separation did worse than predicting no change. They are those of ideal, clean faces, and can be many times the measured ones, above all on diamond, SiC and nitrides. Our DFT code often warns that a k-mesh, which is shifted off Γ, lacks the crystal's symmetry. For 107 bulk crystals with that warning, the HSE06 gaps were within 0.1 eV of VASP's. Its effect on the slabs is untested.", "warnings": ["Nothing tests how far the two crystals would react in time, or whether this interface could be grown. Other faces, endings or oxygen contents can give very different values."], "caution": "Some of these results are doubtful; see the notes after them.", "substrate": {"formula": "SrO2", "space_group": "I4/mmm", "lattice_lengths_A": [3.532, 3.532, 6.64], "face": "(001)", "cells_in_the_ending": 1, "outer_planes_before_relaxing": "O, Sr at 0.7 Å, O at 1.5 Å", "on_the_relaxed_bare_face": "each element's outermost atom lies at a depth of 0.0 Å for O and 0.8 Å for Sr", "hse06_gap_eV": 4.7, "r2scan_rvv10_gap_without_spin_orbit_coupling_eV": 3.46, "spin_orbit_coupling_included": true, "bare_ionisation_energy_eV": 5.97, "bare_electron_affinity_eV": 1.27}, "film": {"formula": "Nb", "space_group": "Im-3m", "lattice_lengths_A": [3.294, 3.294, 3.294], "face": "(110)", "cells_in_the_ending": 1, "outer_planes_before_relaxing": "Nb, Nb at 2.3 Å", "note": "The lattice lengths are the unstrained crystal's, and the bare levels the strained film's.", "bare_work_function_eV": 4.76}, "fit": "10 cells of Nb(110) on 6 of SrO₂(001), with [1-1-2] along [120], in 74.8 Å² and 158 atoms; the film is strained by +1.7% and −4.1% in the plane and +1.5% along its normal", "values": {"electron_barrier_eV": 2.59, "hole_barrier_eV": 2.12, "work_of_separation_J_per_m2": 6.83, "shortest_distance_across_A": 1.93, "interface_dipole_eV": 0.91}, "standard_errors": {}, "definitions": {"electron_barrier_eV": "The substrate's conduction edge less the Fermi level.", "hole_barrier_eV": "The Fermi level less the substrate's valence edge.", "work_of_separation_J_per_m2": "The energy to part the interface into two relaxed slabs, with the film still strained.", "shortest_distance_across_A": "The shortest distance between an atom of the substrate and one of the film.", "interface_dipole_eV": "How far joining raises the film's levels against the substrate's, from where a common vacuum level puts them."}, "search": ["the learned potential PET-MAD, with D3's dispersion, relaxed 32 placings, and has a work of separation of 6.83 J/m² for this one", "SrO₂ ends, before relaxing and in one cell of its face, in O, Sr at 0.7 Å, O at 1.5 Å"], "other_endings": [], "bonding": "shortest distance across 1.93 Å (Nb–O, the film's atom first); contacts within 1.17 times their covalent radii and 0.7 Å of both atoms' shortest: Nb–O 26.7 per nm² at 1.93–2.14 Å", "structure": {"cell_A": [[3.532, 7.063, 0.0], [-7.063, 7.063, 0.0], [0.0, 0.0, 43.2]], "symbols": "O Sr O O Sr O O Sr O O Sr O O Sr O O Sr O O Sr O O Sr O O Sr O O Sr O O Sr O O Sr O O Sr O O Sr O O Sr O O Sr O O Sr O O Sr O O Sr O O Sr O O Sr O O Sr O O Sr O O Sr O O Sr O O Sr O O Sr O O Sr O O Sr O O Sr O O Sr O O Sr O O Sr O O Sr O O Sr O O Sr O Nb Nb Nb Nb Nb Nb Nb Nb Nb Nb Nb Nb Nb Nb Nb Nb Nb Nb Nb Nb Nb Nb Nb Nb Nb Nb Nb Nb Nb Nb Nb Nb Nb Nb Nb Nb Nb Nb Nb Nb Nb Nb Nb Nb Nb Nb Nb Nb Nb Nb", "substrate_atoms": 108, "positions_from_the_learned_potential_A": [[-0.0, 7.06, 6.61], [-1.77, 5.29, 7.4], [-0.0, 7.06, 8.11], [-1.78, 5.3, 9.96], [-0.0, 10.6, 10.71], [-1.77, 5.3, 11.45], [-3.53, 3.53, 13.27], [-1.77, 5.3, 14.02], [-3.53, 3.53, 14.77], [-1.77, 5.3, 16.59], [-3.53, 3.53, 17.34], [-1.77, 5.3, 18.09], [-3.53, 3.53, 19.91], [-1.76, 5.3, 20.45], [-3.39, 3.51, 21.4], [-1.65, 5.25, 24.48], [-0.19, 10.59, 23.85], [0.46, 4.98, 26.01], [-0.0, 10.59, 6.61], [-1.77, 8.82, 7.4], [-0.0, 10.59, 8.11], [-1.78, 8.83, 9.96], [-3.54, 7.06, 10.71], [-1.77, 8.83, 11.45], [-3.53, 7.06, 13.27], [-1.77, 8.83, 14.02], [-3.53, 7.06, 14.77], [-1.77, 8.83, 16.59], [-3.53, 7.06, 17.34], [-1.77, 8.83, 18.09], [-3.53, 7.06, 19.91], [-1.78, 8.82, 20.8], [-3.43, 6.94, 21.39], [-1.78, 8.77, 23.38], [-3.63, 7.13, 23.85], [-0.38, 9.13, 26.07], [-3.54, 7.06, 6.61], [-1.77, 12.35, 7.4], [-3.53, 7.06, 8.11], [-1.78, 12.37, 9.96], [-3.54, 10.6, 10.71], [-1.77, 12.36, 11.45], [-3.53, 10.6, 13.27], [-1.77, 12.36, 14.02], [-3.53, 10.6, 14.77], [-1.77, 12.36, 16.59], [-3.53, 10.6, 17.34], [-1.77, 12.36, 18.09], [-3.53, 10.6, 19.91], [-5.3, 5.3, 20.76], [-3.51, 10.6, 21.38], [-1.79, 12.37, 23.39], [-3.54, 10.59, 23.73], [-3.63, 4.82, 26.05], [-3.54, 10.59, 6.61], [-5.3, 8.82, 7.4], [-3.53, 10.59, 8.11], [-5.31, 8.83, 9.96], [3.53, 7.06, 10.71], [-5.3, 8.83, 11.45], [0.0, 0.0, 13.27], [-5.3, 8.83, 14.02], [0.0, 0.0, 14.77], [-5.3, 8.83, 16.59], [0.0, 0.0, 17.34], [-5.3, 8.83, 18.09], [0.0, 0.0, 19.91], [-5.28, 8.83, 20.75], [-0.09, 0.11, 21.39], [-5.29, 8.81, 23.25], [-6.98, 7.03, 23.81], [-4.69, 7.64, 26.17], [3.53, 7.06, 6.61], [1.76, 5.29, 7.4], [-3.53, 14.12, 8.11], [1.76, 5.3, 9.96], [-0.0, 3.53, 10.71], [1.77, 5.3, 11.45], [0.0, 3.53, 13.27], [1.77, 5.3, 14.02], [0.0, 3.53, 14.77], [1.77, 5.3, 16.59], [0.0, 3.53, 17.34], [1.77, 5.3, 18.09], [0.0, 3.53, 19.91], [1.78, 5.3, 20.79], [-0.15, 3.56, 21.4], [1.79, 5.37, 23.32], [0.25, 3.51, 23.82], [-4.36, 10.55, 26.14], [-0.0, 3.52, 6.61], [1.76, 8.82, 7.4], [-0.0, 3.53, 8.11], [1.76, 8.83, 9.96], [-0.0, 7.06, 10.71], [1.77, 8.83, 11.45], [0.0, 7.06, 13.27], [1.77, 8.83, 14.02], [0.0, 7.06, 14.77], [1.77, 8.83, 16.59], [0.0, 7.06, 17.34], [1.77, 8.83, 18.09], [0.0, 7.06, 19.91], [1.77, 8.82, 20.45], [0.01, 7.07, 21.4], [1.66, 8.82, 24.48], [0.0, 7.04, 23.84], [0.16, 2.04, 25.96], [-6.51, 7.68, 36.59], [-5.09, 8.39, 34.34], [-6.5, 7.68, 31.97], [-5.12, 8.42, 29.61], [-6.44, 7.61, 27.29], [-4.03, 6.27, 36.59], [-2.62, 6.98, 34.34], [-4.03, 6.27, 31.97], [-2.58, 7.0, 29.69], [-3.93, 6.27, 27.43], [-1.56, 4.85, 36.59], [-0.15, 5.57, 34.34], [-1.56, 4.86, 31.97], [-0.16, 5.53, 29.53], [-1.57, 5.02, 26.41], [0.91, 3.44, 36.59], [-4.74, 11.22, 34.34], [0.92, 3.44, 31.97], [-4.76, 11.24, 29.62], [0.91, 3.4, 27.28], [-3.68, 9.09, 36.59], [-2.27, 9.8, 34.34], [-3.67, 9.09, 31.97], [-2.26, 9.79, 29.69], [-3.66, 9.02, 27.36], [-1.21, 7.68, 36.59], [0.21, 8.39, 34.34], [-1.2, 7.68, 31.97], [0.23, 8.39, 29.56], [-1.15, 7.73, 27.3], [1.26, 6.27, 36.59], [2.68, 6.98, 34.34], [1.27, 6.27, 31.97], [2.68, 6.97, 29.65], [1.27, 6.33, 27.29], [-3.33, 11.92, 36.59], [-5.44, 5.57, 34.34], [-3.32, 11.92, 31.97], [-5.43, 5.55, 29.67], [-3.39, 11.86, 27.35], [-0.85, 10.5, 36.59], [-2.97, 4.15, 34.34], [-0.85, 10.51, 31.97], [-2.92, 4.16, 29.55], [-0.9, 10.61, 27.41], [-1.91, 2.03, 36.59], [-0.5, 2.74, 34.34], [-1.91, 2.03, 31.97], [-0.55, 2.7, 29.52], [-1.86, 1.94, 26.42]], "relaxed_positions_A": [[-0.0, 7.06, 6.61], [-1.77, 5.29, 7.4], [-0.0, 7.06, 8.11], [-1.78, 5.3, 9.96], [-0.0, 10.6, 10.71], [-1.77, 5.3, 11.45], [-3.53, 3.53, 13.27], [-1.77, 5.3, 14.02], [-3.53, 3.53, 14.77], [-1.77, 5.3, 16.59], [-3.53, 3.53, 17.34], [-1.77, 5.3, 18.09], [-3.53, 3.53, 19.91], [-1.76, 5.31, 20.45], [-3.4, 3.51, 21.4], [-1.61, 5.28, 24.45], [-0.19, 10.6, 23.84], [0.48, 4.92, 26.03], [-0.0, 10.59, 6.61], [-1.77, 8.82, 7.4], [-0.0, 10.59, 8.11], [-1.78, 8.83, 9.96], [-3.54, 7.06, 10.71], [-1.77, 8.83, 11.45], [-3.53, 7.06, 13.27], [-1.77, 8.83, 14.02], [-3.53, 7.06, 14.77], [-1.77, 8.83, 16.59], [-3.53, 7.06, 17.34], [-1.77, 8.83, 18.09], [-3.53, 7.06, 19.91], [-1.78, 8.83, 20.82], [-3.43, 6.94, 21.39], [-1.78, 8.79, 23.36], [-3.62, 7.13, 23.86], [-0.4, 9.2, 26.11], [-3.54, 7.06, 6.61], [-1.77, 12.35, 7.4], [-3.53, 7.06, 8.11], [-1.78, 12.37, 9.96], [-3.54, 10.6, 10.71], [-1.77, 12.36, 11.45], [-3.53, 10.6, 13.27], [-1.77, 12.36, 14.02], [-3.53, 10.6, 14.77], [-1.77, 12.36, 16.59], [-3.53, 10.6, 17.34], [-1.77, 12.36, 18.09], [-3.53, 10.6, 19.91], [-5.31, 5.31, 20.78], [-3.51, 10.61, 21.38], [-1.78, 12.37, 23.36], [-3.55, 10.59, 23.73], [-3.57, 4.84, 26.04], [-3.54, 10.59, 6.61], [-5.3, 8.82, 7.4], [-3.53, 10.59, 8.11], [-5.31, 8.83, 9.96], [3.53, 7.06, 10.71], [-5.3, 8.83, 11.45], [0.0, 0.0, 13.27], [-5.3, 8.83, 14.02], [0.0, 0.0, 14.77], [-5.3, 8.83, 16.59], [0.0, 0.0, 17.34], [-5.3, 8.83, 18.09], [0.0, 0.0, 19.91], [-5.28, 8.82, 20.76], [-0.1, 0.11, 21.39], [-5.28, 8.81, 23.24], [-6.98, 7.02, 23.8], [-4.74, 7.58, 26.15], [3.53, 7.06, 6.61], [1.76, 5.29, 7.4], [-3.53, 14.12, 8.11], [1.76, 5.3, 9.96], [-0.0, 3.53, 10.71], [1.77, 5.3, 11.45], [0.0, 3.53, 13.27], [1.77, 5.3, 14.02], [0.0, 3.53, 14.77], [1.77, 5.3, 16.59], [0.0, 3.53, 17.34], [1.77, 5.3, 18.09], [0.0, 3.53, 19.91], [1.78, 5.3, 20.8], [-0.15, 3.55, 21.4], [1.79, 5.35, 23.29], [0.25, 3.5, 23.82], [-4.36, 10.52, 26.16], [-0.0, 3.52, 6.61], [1.76, 8.82, 7.4], [-0.0, 3.53, 8.11], [1.76, 8.83, 9.96], [-0.0, 7.06, 10.71], [1.77, 8.83, 11.45], [0.0, 7.06, 13.27], [1.77, 8.83, 14.02], [0.0, 7.06, 14.77], [1.77, 8.83, 16.59], [0.0, 7.06, 17.34], [1.77, 8.83, 18.09], [0.0, 7.06, 19.91], [1.76, 8.82, 20.45], [-0.0, 7.07, 21.39], [1.64, 8.81, 24.46], [0.01, 7.05, 23.79], [0.13, 2.01, 25.96], [-6.54, 7.71, 36.67], [-5.12, 8.42, 34.42], [-6.53, 7.71, 32.05], [-5.13, 8.41, 29.69], [-6.43, 7.58, 27.32], [-4.07, 6.3, 36.67], [-2.65, 7.01, 34.42], [-4.06, 6.3, 32.05], [-2.58, 7.07, 29.8], [-3.88, 6.3, 27.52], [-1.59, 4.88, 36.67], [-0.18, 5.6, 34.42], [-1.59, 4.89, 32.05], [-0.2, 5.55, 29.6], [-1.56, 5.08, 26.37], [0.88, 3.47, 36.67], [-4.77, 11.25, 34.42], [0.88, 3.47, 32.05], [-4.81, 11.24, 29.7], [0.9, 3.35, 27.3], [-3.71, 9.12, 36.67], [-2.3, 9.83, 34.42], [-3.71, 9.13, 32.05], [-2.26, 9.84, 29.73], [-3.68, 8.98, 27.38], [-1.24, 7.71, 36.67], [0.17, 8.42, 34.42], [-1.24, 7.71, 32.05], [0.25, 8.45, 29.64], [-1.09, 7.77, 27.36], [1.23, 6.3, 36.67], [2.64, 7.01, 34.42], [1.24, 6.3, 32.05], [2.65, 6.96, 29.71], [1.25, 6.28, 27.31], [-3.36, 11.95, 36.67], [-5.48, 5.6, 34.42], [-3.36, 11.95, 32.05], [-5.48, 5.57, 29.75], [-3.41, 11.84, 27.42], [-0.89, 10.53, 36.67], [-3.01, 4.18, 34.42], [-0.88, 10.54, 32.05], [-2.94, 4.23, 29.66], [-0.89, 10.7, 27.43], [-1.95, 2.06, 36.67], [-0.53, 2.77, 34.42], [-1.94, 2.06, 32.05], [-0.58, 2.71, 29.56], [-1.88, 1.88, 26.4]], "largest_force_eV_per_A": 0.026}, "notes_on_the_results": {"warnings": ["The joined cell has rearranged, moving an atom of O in SrO₂ by 2.6 Å, and another search could end elsewhere.", "The crystals have begun to react or mix, and the values include that. These atoms have lost at least half of their shortest bonds to their own crystal, and are bonded to the other: 8 O of SrO₂ (from O to Nb)."]}, "run_times": ["structure search with the learned potential PET-MAD and D3 (158 atoms): 355 s on 16 vCPUs (Intel Xeon).", "r²SCAN+rVV10 potentials and edges of a bulk crystal in our DFT code (3 atoms): 7 s on 16 vCPUs (Intel Xeon).", "HSE06 band edges of a bulk crystal in our DFT code (3 atoms): 8 s on 16 vCPUs (Intel Xeon).", "r²SCAN+rVV10 relaxation of a slab in our DFT code, 3 runs (50 to 158 atoms): 54 to 795 s each on 16 vCPUs (Intel Xeon).", "r²SCAN+rVV10 single point of a slab in our DFT code, 3 runs (50 to 158 atoms): 128 to 579 s each on 16 vCPUs (Intel Xeon)."]}